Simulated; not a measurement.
{"formula": "FeCo2Pt6", "space_group": "Fmmm", "property": "orbital make-up of the electronic states", "method": {"name": "r²SCAN, with Löwdin's projections of the states", "program": "our DFT code", "known_error": "In our tests on 61 crystals, our DFT code and VASP agreed within 0.05 eV on a centre and 1 point on a share nine times in ten, but another choice of orbitals often changes a share by 10 to 60% of itself, and typically moves a centre by 0.1 eV, or by 0.3 for an early metal's d and 0.7 for a metal's p."}, "notes": ["Our DFT code projects the states on free atoms' orbitals, made orthogonal by Löwdin's method, and our own script averages over energy, so counts and shares are approximate.", "A shell's centre is the mean energy of the middle 80% of its filled states, over all its element's atoms, and its marks are the means around their 10% and 90% points. Its count includes its share of the bonds, so a formally empty shell has one too.", "Energies are from the Fermi level, and states are counted down to −12 eV. A shell may have gaps between its marks, so its centre is a mean and needn't be a level. Weight in a distant band can pull a mark far out, and the centre too.", "Densities of states are of both spins, and are converged to about 5%, except beside narrow peaks and in dips. Those at the Fermi level are averaged over about 0.1 eV, so beside a steep edge they take in its tail.", "The rest of the states lies in shells that aren't named, such as most elements' outer s, or in no orbital, as between the atoms. Most metals' empty p shells aren't projected on, so their neighbours' counts and shares take in part of that weight.", "These states are calculated without spin–orbit coupling, which would split Pt 5d.", "The remaining notes are on the crystal's structure and ground state.", "r²SCAN can give a metal moments that are too large, or that the real one lacks, and can choose the wrong order."], "values": {"filled_shells": {"Fe 3d": {"electrons_per_atom": 6.4, "centre_eV": -3.8, "lower_mark_eV": -5.8, "upper_mark_eV": -1.1}, "Co 3d": {"electrons_per_atom": 7.6, "centre_eV": -2.6, "lower_mark_eV": -5.0, "upper_mark_eV": -0.6}, "Pt 5d": {"electrons_per_atom": 9.0, "centre_eV": -3.44, "lower_mark_eV": -6.0, "upper_mark_eV": -0.9}}, "states_at_the_fermi_level_per_eV_per_atom": 0.45, "mean_states_per_eV_per_atom_in_ranges_from_the_fermi_level": {"−1.5 to 0 eV": 1.29, "−0.3 to 0 eV": 0.7, "0 to 0.3 eV": 0.43, "0 to 1.5 eV": 0.76}, "shares_at_the_fermi_level_percent": {"Pt 5d": 47, "Co 3d": 28, "Fe 3d": 8, "the rest": 18}, "states_at_the_fermi_level_per_eV_per_atom_of_its_element": {"Fe 3d": 0.32, "Co 3d": 0.56, "Pt 5d": 0.31}}, "structure": {"cell": {"a": 3.854, "b": 11.452, "c": 11.562}, "sites": [["Fe", "4a", 0, 0, 0], ["Co", "8i", 0, 0, 0.334], ["Pt", "8h", 0, 0.3421, 0], ["Pt", "16m", 0, 0.1577, 0.167]], "relaxed_in": "r²SCAN", "starting_structure": "a guess, made by putting other elements into another crystal's structure, and relaxing or resizing it with learned potentials"}, "ground_state": {"method": "r²SCAN", "program": "our DFT code", "energy_above_hull_meV_per_atom": 0, "magnetic_order": "ferromagnetic"}, "notes_on_the_results": {"notes": ["Within 1.5 eV of the Fermi level the density of states, per eV and atom and averaged over about 0.1 eV, is highest (1.78) at −1.40 eV. Within 1.5 eV of the Fermi level it is lowest (0.43) at +0.15 eV."]}, "run_times": {"this_property": ["Our DFT code, r²SCAN single point with density of states (9 atoms, 10×10×10 k-mesh, 19×19×19 k-mesh for the density of states, spin-polarised): 2.5 min on 16 vCPUs (AMD EPYC)."]}}